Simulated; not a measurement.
{"formula": "Rb3IF8", "space_group": "P6_3mc", "property": "Bader charges", "method": {"name": "r²SCAN, with Bader's analysis of the density", "program": "our DFT code", "known_error": "In our tests on over 100 crystals, our DFT code's and VASP's mean charges of an element differed by 0.01 e in the median, and by about 0.3 e at most, in perchlorates, where our DFT code's match a calculation with all the electrons."}, "notes": ["Sites are numbered by element in the order of the structure's list, and are given only where an element's atoms differ by 0.05 e or more.", "A Bader charge is not an oxidation state: in a salt it's usually smaller, and in an alloy it also counts how the atoms share the space.", "Our own script averages the atoms' charges, and gives any maximum of the density on a bond between two like atoms of a non-metal or metalloid to those atoms.", "The values leave out spin–orbit coupling.", "The remaining notes are on the crystal's structure and ground state.", "The gap of a halide in r²SCAN is typically 25 to 35% too narrow, by our tests.", "With spin–orbit coupling a gap in r²SCAN is usually too narrow, so it needn't be nearer the real one than the gap without."], "values": {"mean_charges_e": {"Rb": 0.91, "I": 3.09, "F": -0.73}, "charges_of_unlike_sites_e": {"F1": -0.88, "F2": -0.74, "F3": -0.71, "F4": -0.69}, "mean_basin_volumes_Å3": {"Rb": 25.5, "I": 11.8, "F": 16.1}}, "structure": {"cell": {"a": 8.694, "c": 6.635}, "sites": [["Rb", "6c", 0.1543, 0.8457, 0], ["I", "2b", "1/3", "2/3", 0.499], ["F", "2a", 0, 0, 0.2423], ["F", "2b", "1/3", "2/3", 0.1753], ["F", "6c", 0.2004, 0.7996, 0.4216], ["F", "6c", 0.4339, 0.5661, 0.6973]], "relaxed_in": "r²SCAN", "starting_structure": "a guess, made by putting other elements into another crystal's structure, and relaxing or resizing it with learned potentials"}, "ground_state": {"method": "r²SCAN", "program": "our DFT code", "energy_above_hull_meV_per_atom": 0, "magnetic_order": "none"}, "run_times": {"this_property": ["Our DFT code, r²SCAN single point with Bader charges (24 atoms, 150 k-points): 49 s on 4 vCPUs (Intel Xeon)."]}}